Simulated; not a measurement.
{"property": "segregation of a dopant, solute or vacancy to a planar fault", "host": "SiC", "host_structure": "zinc-blende", "fault": "antiphase boundary on (1 1 0)", "guest": "Hf on a site of Si, neutral", "series": ["Guests on sites of Si at the antiphase boundary on (1 1 0) in zinc-blende SiC"], "definition": "A segregation energy is that of the cell with the guest at a site, less that with it at the reference, 8.5 Å from the fault's middle. A negative one means that the fault binds the guest. The two elements change places across the boundary, so that as built like atoms bond, as many of each. As the clean fault relaxed, its two sides moved 0.4 Å sideways from the ideal structure's. The record is for this charge alone, which needn't be the stable one.", "method": "r²SCAN, with plane waves and PAW, in a fixed periodic cell of 352 sites, in which the faults lie 17 Å apart and the guest 10.7 Å from its images. The learned potential PET-MAD, which knows no charge, relaxed 23 starts, with the guest or its neighbours pushed off each site. r²SCAN relaxed every atom, from each ideal site, shaken and without symmetry. The plane waves faded out smoothly about a cutoff of 390 eV, with Gaussian smearing of 0.01 eV, and energies are taken to zero width. The k-mesh was 2×2×1, shifted off Γ. The DFT code's search for lower electronic states ran on each final structure, and included magnetic ones. HSE06 and PBEsol repeated the main sites as single points on r²SCAN's structures, at 390 and 390 eV. The structures were scaled by 1.000 for PBEsol, which brings the pure host to that functional's own volume. There is no spin–orbit coupling, and no vibration or temperature. Neighbours are listed out to 2.30 Å, or to 1.22 times the nearest one's distance if that is more.", "known_errors": "No segregation energy has been checked against a measurement. Wider or longer cells moved ten guests' energies by 0.003 eV (3%) on average, and at most by 0.019. A search with about three times the starts, and harder shakes, changed one of 32 cases drawn at random by over 0.01 eV: an interstitial H, by 0.08. None of those guests had a lone pair.", "doubts": ["Some of these results are doubtful; see the notes after them."], "segregation_energy_on_the_site_nearest_the_fault's_middle_eV": {"r2SCAN": 0.693, "HSE06": 0.68, "PBEsol": 0.536}, "agreement": "The methods agree on the sign. They span 0.157, or 25% of their mean size.", "lowest_site_near_the_fault": {"height_ang": -2.32, "segregation_energy_eV": {"r2SCAN": -0.488, "HSE06": -0.467, "PBEsol": -0.495}}, "sites": [{"height_ang": -0.87, "segregation_energy_eV": {"r2SCAN": 0.693, "HSE06": 0.68, "PBEsol": 0.536}, "r2SCAN": {"without_the_guest": {"neighbours_ang": "1 C at 1.869, 2 C at 1.894, 1 Si at 2.290"}, "neighbours_ang": "2 C at 2.084, 1 C at 2.109, 1 Si at 2.492", "move_off_the_site_ang": 0.2, "gap_on_a_mesh_that_misses_the_band_edges_eV": 1.34}}, {"height_ang": -2.32, "segregation_energy_eV": {"r2SCAN": -0.488, "HSE06": -0.467, "PBEsol": -0.495}, "r2SCAN": {"without_the_guest": {"neighbours_ang": "2 C at 1.884, 1 C at 1.900, 1 C at 1.925"}, "neighbours_ang": "2 C at 2.096, 1 C at 2.107, 1 C at 2.152", "move_off_the_site_ang": 0.1, "gap_on_a_mesh_that_misses_the_band_edges_eV": 1.35}}, {"height_ang": -3.91, "segregation_energy_eV": {"r2SCAN": 0.101}, "r2SCAN": {"without_the_guest": {"neighbours_ang": "1 C at 1.866, 1 C at 1.881, 2 C at 1.886"}, "neighbours_ang": "1 C at 2.080, 3 C at 2.088", "move_off_the_site_ang": 0.02, "gap_on_a_mesh_that_misses_the_band_edges_eV": 1.35}}, {"height_ang": -5.43, "segregation_energy_eV": {"r2SCAN": -0.068}, "r2SCAN": {"without_the_guest": {"neighbours_ang": "2 C at 1.886, 1 C at 1.891, 1 C at 1.899"}, "neighbours_ang": "2 C at 2.088, 1 C at 2.095, 1 C at 2.104", "move_off_the_site_ang": 0.02, "gap_on_a_mesh_that_misses_the_band_edges_eV": 1.36}}, {"height_ang": -6.98, "segregation_energy_eV": {"r2SCAN": 0.098}, "r2SCAN": {"without_the_guest": {"neighbours_ang": "2 C at 1.882, 2 C at 1.887"}, "neighbours_ang": "4 C at 2.087", "move_off_the_site_ang": 0.0, "gap_on_a_mesh_that_misses_the_band_edges_eV": 1.35}}, {"height_ang": 8.52, "role": "the reference", "stands_at_eV": 0.0, "r2SCAN": {"without_the_guest": {"neighbours_ang": "4 C at 1.888"}, "neighbours_ang": "2 C at 2.087, 2 C at 2.094", "move_off_the_site_ang": 0.01, "gap_on_a_mesh_that_misses_the_band_edges_eV": 1.37}}], "relaxation_volume_at_the_reference_from_the_cell's_pressure_r2SCAN_ang3": 10.0, "clean_fault_r2SCAN": {"energy_mJ_per_m2": 2265, "expansion_along_the_normal_ang": 0.091, "volume_for_each_site_ang3": 10.39}, "perfect_crystal_r2SCAN": {"space_group": "F-43m (216)", "unstrained_cell_to_which_the_indices_refer": {"a_ang": 4.356, "b_ang": 4.356, "c_ang": 4.356, "alpha": 90.0, "beta": 90.0, "gamma": 90.0}, "bulk_modulus_at_fixed_shape_and_sites_GPa": 227, "unstrained_gap_eV": 1.72}, "structures_r2SCAN": {"about": "The atoms are those nearest the guest, in Å from it, with z along the fault's normal.", "cell_ang": [[6.161, -8.713, 0.0], [6.161, 8.713, 0.0], [0.0, 0.0, 34.066]], "at_a_height_of_-0.87_ang": ["Hf 0.000 0.000 0.000", "C -1.764 1.110 -0.006", "C 1.764 1.110 -0.006", "C 0.000 -1.287 -1.671", "Si 0.000 -1.768 1.756", "C -1.531 1.614 1.514", "C 1.531 1.614 1.514", "Si -1.581 2.093 -1.588", "Si 1.581 2.093 -1.588", "Si 3.124 -0.145 -0.119", "Si -3.124 -0.145 -0.119", "Si 0.000 -0.137 -3.139", "Si 0.000 2.737 1.640", "Si 1.540 -2.321 -1.559", "Si -1.541 -2.322 -1.559", "C 0.000 -0.584 3.217"], "at_the_reference": ["Hf 0.000 0.000 0.000", "C 1.696 -1.217 0.000", "C -1.696 -1.217 0.000", "C 0.000 1.191 -1.722", "C 0.000 1.191 1.722", "Si 1.554 2.197 -1.576", "Si 1.554 2.197 1.576", "Si -1.553 2.197 -1.576", "Si -1.553 2.197 1.576", "Si 3.119 -0.022 0.000", "Si -3.119 -0.022 0.000", "Si 1.567 -2.219 -1.556", "Si 1.567 -2.219 1.556", "Si -1.567 -2.219 -1.556", "Si -1.567 -2.219 1.556", "Si 0.000 -0.002 3.145", "Si 0.000 -0.002 -3.146"]}, "notes_on_the_results": {"doubts": ["The two farthest sites differ by 0.098 eV, or 14% of the largest energy near the fault, so the reference is that uncertain."]}, "run_times": ["r²SCAN relaxation of the perfect crystal, in the DFT code (2 atoms): 8 s on 8 vCPUs (AMD EPYC).", "a search of a boundary's structures on the learned potential PET-MAD (44 atoms): 53 s on 16 vCPUs (Intel Xeon).", "r²SCAN relaxation of a fault, with single points of it and of the perfect crystal, in the DFT code (44 atoms): 201 s on 16 vCPUs (AMD EPYC).", "a search of a guest's sites and forms on the learned potential PET-MAD (352 atoms): 190 s on 16 vCPUs (AMD EPYC).", "r²SCAN runs of the wide cell without a guest, in the DFT code, 2 runs (352 atoms): 16 to 88 s each on 16 vCPUs (AMD EPYC).", "r²SCAN relaxation and single point of a guest at one site, in the DFT code, 6 runs (352 atoms): 346 to 1,284 s each on 16 vCPUs (AMD EPYC, Intel Xeon).", "HSE06 single points on r²SCAN's structures, in the DFT code (352 atoms): 59 s on one H100.", "PBEsol search for the perfect crystal's volume, in the DFT code (2 atoms): 3 s on 8 vCPUs (AMD EPYC).", "PBEsol single points on r²SCAN's structures, in the DFT code, 3 runs (352 atoms): 187 to 1,035 s each on 16 vCPUs (AMD EPYC, Intel Xeon)."]}